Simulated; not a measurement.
{"formula": "Pb4LuSb3O13", "space_group": "R3m", "property": "Bader charges", "method": {"name": "r²SCAN, with Bader's analysis of the density", "program": "our DFT code", "known_error": "In our tests on over 100 crystals, our DFT code's and VASP's mean charges of an element differed by 0.01 e in the median, and by about 0.3 e at most, in perchlorates, where our DFT code's match a calculation with all the electrons."}, "notes": ["Sites are numbered by element in the order of the structure's list, and are given only where an element's atoms differ by 0.05 e or more.", "A Bader charge is not an oxidation state: in a salt it's usually smaller, and in an alloy it also counts how the atoms share the space.", "Our own script averages the atoms' charges, and gives any maximum of the density on a bond between two like atoms of a non-metal or metalloid to those atoms.", "The values leave out spin–orbit coupling.", "The remaining notes are on the crystal's structure and ground state.", "The gap in r²SCAN is typically 20 to 30% too narrow, by our tests.", "With spin–orbit coupling a gap in r²SCAN is usually too narrow, so it needn't be nearer the real one than the gap without."], "values": {"mean_charges_e": {"Pb": 1.39, "Lu": 2.24, "Sb": 3.09, "O": -1.31}, "charges_of_unlike_sites_e": {"O1": -1.2, "O2": -1.32, "O3": -1.33, "O4": -1.33, "O5": -1.32}, "mean_basin_volumes_Å3": {"Pb": 21.9, "Lu": 11.7, "Sb": 9.0, "O": 13.7}}, "structure": {"cell": {"a": 7.536, "c": 18.54}, "sites": [["Pb", "3a", 0, 0, 0], ["Pb", "9b", 0.166, 0.834, 0.8306], ["Lu", "3a", 0, 0, 0.4973], ["Sb", "9b", 0.1672, 0.8328, 0.3305], ["O", "3a", 0, 0, 0.8768], ["O", "9b", 0.1308, 0.8692, 0.6807], ["O", "9b", 0.1444, 0.8556, 0.4348], ["O", "9b", 0.1921, 0.8079, 0.2272], ["O", "9b", 0.2019, 0.7981, 0.9797]], "relaxed_in": "r²SCAN", "starting_structure": "a guess, made by putting other elements into another crystal's structure, and relaxing or resizing it with learned potentials"}, "ground_state": {"method": "r²SCAN", "program": "our DFT code", "energy_above_hull_meV_per_atom": 0, "magnetic_order": "none"}, "run_times": {"this_property": ["Our DFT code, r²SCAN single point with Bader charges (21 atoms, 5×5×5 k-mesh): 52 s on 4 vCPUs (Intel Xeon)."]}}